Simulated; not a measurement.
{"formula": "Ru2PdAl3", "space_group": "Cmmm", "property": "Bader charges", "method": {"name": "r²SCAN, with Bader's analysis of the density", "program": "our DFT code", "known_error": "In our tests on over 100 crystals, our DFT code's and VASP's mean charges of an element differed by 0.01 e in the median, and by about 0.3 e at most, in perchlorates, where our DFT code's match a calculation with all the electrons."}, "notes": ["A Bader charge is not an oxidation state: in a salt it's usually smaller, and in an alloy it also counts how the atoms share the space.", "Our own script averages the atoms' charges, and gives any maximum of the density on a bond between two like atoms of a non-metal or metalloid to those atoms.", "Electrons between the atoms, as in an electride, count as an atom's unless the density has a maximum there."], "caution": "The crystal's structure or ground state is in some doubt; see the notes after the results.", "structure": {"cell": {"a": 4.188, "b": 12.631, "c": 3.048}, "sites": [["Ru", "4i", 0, 0.3383, 0], ["Pd", "2a", 0, 0, 0], ["Al", "2c", 0.5, 0, 0.5], ["Al", "4j", 0, 0.1742, 0.5]], "relaxed_in": "r²SCAN", "starting_structure": "a guess, made by putting other elements into another crystal's structure, and relaxing or resizing it with learned potentials"}, "values": {"mean_charges_e": {"Ru": -2.28, "Pd": -1.53, "Al": 2.03}, "mean_basin_volumes_Å3": {"Ru": 22.5, "Pd": 19.9, "Al": 5.2}}, "ground_state": {"method": "r²SCAN", "program": "our DFT code", "energy_above_hull_meV_per_atom": 0, "magnetic_order": "none"}, "notes_on_the_results": {"notes": ["The remaining notes are on the crystal's structure and ground state.", "Learned potentials relaxed some other structures of this formula and put them higher, and DFT didn't calculate them, so one may still be lower."]}, "run_times": {"this_property": ["Our DFT code, r²SCAN single point with Bader charges (6 atoms, 1,080 k-points): 19 s on 4 vCPUs (AMD EPYC)."]}}